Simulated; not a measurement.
{"step": "Al(C2H5)3Cl* → Al(C2H5)3* + Cl*", "face": "IrAl(110)", "method": "r²SCAN+rVV10 single points in two plane-wave PAW programs, our DFT code and VASP 6.6.1 (at 600 eV, mostly on its GW or hard potentials, with real-space projectors and from a rough start in RPBE), on a saddle and the minima on its two sides, as rev-vdW-DF2 made them from a learned potential's path. They share the slab of 64 atoms, the k-mesh and the smearing. Both values are without spin, so that they can be compared. rev-vdW-DF2 found no moment at the saddle, though r²SCAN may have a lower, magnetic state. The minima needn't be the lowest states of the reactants and products, and a star marks what is adsorbed. This tests the programs, and says nothing of the functional's own error.", "bonded": {"before": "Al to 2 Al and 2 Ir; C to 1 Al and 1 Ir; H to 1 Al; C to 1 Ir; Cl to 1 Al", "top": "Al to 2 Al and 2 Ir; C to 1 Al and 1 Ir (×2); H to 1 Al (×2); Cl to 1 Al and 1 Ir", "after": "Al to 2 Al and 2 Ir; C to 1 Al and 1 Ir (×2); H to 1 Al (×2); Cl to 1 Al and 1 Ir"}, "top_above_the_minimum_before_it_eV": {"our DFT code": 0.182, "VASP": 0.184, "difference": "0.002 eV, 1.1% of their mean size"}, "top_above_the_minimum_after_it_eV": {"our DFT code": 0.018, "VASP": 0.018, "difference": "0.000 eV, of values near zero"}, "run_times": ["r²SCAN+rVV10 single point on a slab in our DFT code, with a search for lower electronic states, 3 runs (87 atoms): 228 to 344 s each on 16 vCPUs (AMD EPYC, Intel Xeon)."]}